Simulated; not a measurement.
{"formula": "SrNb2S4", "space_group": "Pbcm", "property": "elastic stiffness", "method": {"name": "r²SCAN, from the stresses under strains of about 1% with the atoms relaxed, at 0 K", "program": "dft", "known_error": "In our tests of r²SCAN on semiconductors and insulators without moments, the bulk modulus was typically 6% from the measured one (167 crystals), and the shear modulus 4%, mostly too high (57)."}, "notes": ["The constants are the independent ones, in Voigt's notation, with x along a and y in the plane of a and b.", "The first three moduli are a polycrystal's, as Hill's means of Reuss's and Voigt's bounds, and they give the sound speeds and the Debye temperature. The hydrostatic bulk modulus is a single crystal's, in the limit of zero pressure. The minimum conductivity is Cahill's estimate of what vibrations alone would carry in the same solid fully disordered, at high temperature, and isn't the crystal's.", "An elastically stable crystal can still have unstable vibrations."], "structure": {"cell": {"a": 5.887, "b": 14.852, "c": 6.786}, "sites": [["Sr", "4d", 0.1886, 0.0027, 0.25], ["Nb", "4c", 0.3355, 0.25, 0], ["Nb", "4d", 0.1684, 0.7504, 0.25], ["S", "4d", 0.4924, 0.6459, 0.25], ["S", "4d", 0.5051, 0.8548, 0.25], ["S", "8e", -0.0004, 0.1451, 0.5006]], "relaxed_in": "r²SCAN", "starting_structure": "a guess, made by putting other elements into another crystal's structure, and relaxing or resizing it with learned potentials"}, "values": {"bulk_modulus_GPa": 83.2, "shear_modulus_GPa": 44.7, "young_modulus_GPa": 114, "poisson_ratio": 0.27, "elastically_stable": true, "elastic_constants_GPa": {"C11": 166, "C12": 41.1, "C13": 55.8, "C22": 151, "C23": 38.9, "C33": 163, "C44": 24.6, "C55": 55.9, "C66": 40.7}, "density_g_per_cm3": 4.5, "hydrostatic_bulk_modulus_GPa": 83.0, "bulk_modulus_bounds_GPa": [83.0, 83.5], "shear_modulus_bounds_GPa": [42.3, 47.2], "universal_anisotropy_index": 0.59, "bulk_over_shear_modulus": 1.86, "young_moduli_along_x_y_z_GPa": [142, 136, 140], "linear_compressibilities_along_x_y_z_per_TPa": [3.59, 4.68, 3.79], "longitudinal_sound_speed_km_per_s": 5.64, "transverse_sound_speed_km_per_s": 3.15, "mean_sound_speed_km_per_s": 3.51, "debye_temperature_K": 378, "minimum_lattice_thermal_conductivity_W_per_m_K": 0.87}, "ground_state": {"method": "r²SCAN", "program": "dft", "energy_above_hull_meV_per_atom": 0, "magnetic_order": "none"}, "notes_on_the_results": {"notes": ["The remaining notes are on the crystal's structure and ground state.", "At its size, the gap in r²SCAN is typically 20 to 40% too narrow, by our tests, and can be under half the real one."]}, "run_times": {"this_property": ["r²SCAN relaxation in a fixed cell for the elastic constants, 7 runs (28 atoms, 80 k-points): from 36 s (3 steps) to 61 s (4 steps) on 16 vCPUs (AMD EPYC), summing to 5.8 min."]}}